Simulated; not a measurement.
{"formula": "RbRa2IrO6", "space_group": "P2_1/c", "property": "altermagnetism and spin splitting", "method": {"name": "r²SCAN", "program": "dft", "known_error": "Its classing of a given order agreed with a second analysis for all 137 antiferromagnets in our tests, so it is as sure as the calculated order and structure."}, "notes": ["These values belong to the calculated collinear order, which may well not be the real one, and another order would have others.", "In the calculated order, spins are opposed in all of the Ir–Ir pairs at 6.15 Å and in none at 6.29 Å. The real crystal's pattern can be another.", "The values leave out spin–orbit coupling.", "The remaining notes are on the crystal's structure and ground state.", "Nearly all the compounds of Ra from which the hull is built are copies of like elements' compounds, so a missing competing phase is likelier than usual.", "Without a U, r²SCAN can turn an insulating oxide or halide with moments into a metal.", "The magnetic orders were compared without spin–orbit coupling, which is strong on Ir, and can change which is lowest.", "r²SCAN can give a metal moments that are too large, or that the real one lacks, and can choose the wrong order."], "structure": {"cell": {"a": 6.154, "b": 6.485, "c": 10.847, "beta": 124.91}, "sites": [["Rb", "2a", 0, 0, 0], ["Ra", "4e", 0.2352, 0.0519, 0.7474], ["Ir", "2d", 0.5, 0, 0.5], ["O", "4e", 0.2075, 0.1585, 0.4647], ["O", "4e", 0.2975, 0.7451, 0.95], ["O", "4e", 0.3718, 0.0365, 0.295]], "relaxed_in": "r²SCAN", "starting_structure": "a guess, made by putting other elements into another crystal's structure, with its cell estimated from like compounds, by learned potentials and a fit to DFT's volumes"}, "values": {"is_altermagnet": false, "largest_spin_moment_within_a_sphere_μB": 0.75, "best_other_order_less_best_altermagnet_meV_per_magnetic_atom": -18}, "ground_state": {"method": "r²SCAN", "program": "dft", "energy_above_hull_meV_per_atom": 15, "magnetic_order": "antiferromagnetic"}, "notes_on_the_results": {"notes": ["It isn't an altermagnet, since a translation takes one spin's atoms to the other's, which makes the two spins' bands the same at every k-point. Of the orders that were searched, the best altermagnet lies 18 meV per Ir higher. That compares the best order of each sort on the structure and k-points of the search's rougher runs, and so leaves out what each gains by relaxing."]}}